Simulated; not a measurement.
{"reaction": "Ni(CH2CHCH2)2 + AlCl3 → Ni(CH2CHCH2)Cl + Al(CH2CHCH2)Cl2", "what": "Exchange of ligands in the gas: CH2CHCH2 on Ni changes places with Cl on the Al of AlCl3.", "abbreviations": {"CH2CHCH2": "allyl"}, "about": "One reaction of two uncharged molecules in the gas. The first is a precursor for atomic layer or chemical vapour deposition, a fragment of one or the product of its earlier exchanges, and the other a co-reactant, etchant, by-product or radical that it may meet. Such reactions run where doses overlap, and are only analogues of those on a surface. The reaction was listed by rule, so the same pair may react faster in another way, and its molecules may never have been made. Each is taken as a monomer, though some, such as BH3 and many of Al's, dimerise. Formulas show which atoms are joined, and no multiple bonds.", "method": {"program": "PySCF 2.15.1, in Gaussian basis sets with density fitting. Elements beyond Kr have scalar-relativistic core potentials, and lighter ones no relativity.", "search": "The learned potential OrbMol-v2 searched each molecule's shapes, conformers and spins. It sought the path from random guesses with the bonds half made, and by drawing the free molecules together, and followed each saddle down on both sides. Isomers of one complex are taken to interconvert freely.", "structures": "The lowest few forms of each molecule and the lowest path's saddles were relaxed in ωB97X-D3(BJ), in def2-TZVP with def2-SVP on C and H. So were that path's intermediates, and the reactants' complex and the deepest one where the potential binds them by over 34 kJ/mol, in one whole spin. That functional also gave the harmonic vibrations (by finite differences), the dipoles, the Mayer bond orders and the Hirshfeld charges, whose free atoms are spherical, spin-restricted Hartree–Fock ones.", "energies": "Single points on those structures in def2-TZVPD, with no counterpoise correction. ωB97M-V is the main method, and each molecule has the spin that is lowest in it. Open shells are unrestricted, and so is a singlet saddle, pair's complex or molecule with a partly filled d shell, where ωB97X-D3(BJ) finds that lower. Those states were tested for stability only in that functional, from which the others start. The d⁰ molecules of Cr, Ru and Os were tested too, unless a doubt says otherwise, but are taken as open shells only where all four functionals prefer that by 8 kJ/mol or more, since exact exchange favours it. Other singlet molecules are restricted and untested. r²SCAN has no exact exchange, and usually puts barriers too low. Spin–orbit coupling is left out, but for the levels of free O, OH and halogen atoms, which are from separate first-order PBE0 runs in our DFT code.", "CCSD(T)": "On restricted Hartree–Fock orbitals with a frozen core, in def2-TZVPP, plus MP2's change on going to def2-QZVPP. It isn't extrapolated to a complete basis. Transition metals' outer s and p shells, and the d shells of Ga to Br and In to I, are correlated in these valence bases with no counterpoise correction, which overbinds their saddles and complexes (by up to 26 kJ/mol, or 39%, in a few tests in MP2).", "thermal_terms": "Ideal gases at 1 bar, of rigid rotors with unscaled harmonic vibrations, each in one conformer. The entropy of modes under about 100 cm⁻¹ is damped by Grimme's formula. All the methods share these terms.", "rates": "Transition-state theory from the free reactants over each saddle, with Eckart's tunnelling. That is in series with their meeting, as hard spheres 5 Å across, and with the products' parting, by detailed balance with such a meeting (or for a single product, with its falling apart at kT/h). They're forward rates, in the limit of high pressure, with any complex in a steady state. An error of 10 kJ/mol changes one eightfold at 300 °C. The shared entropies' error can be tenfold too, and isn't in the spread."}, "known_errors": ["Against measurements on small molecules, ωB97M-V missed three of our five marks. Its reaction enthalpies are off by 7 kJ/mol on average (8%) in 27 cases with no transition metal, which passed, and by 20 (24%) in 14 with one, which missed. Its 16 rates of abstraction are off threefold on average, which passed. Its 12 other rates are off twentyfold, and their changes between like cases by 106%, which missed. The worst are its only two of transition metals: Ti(NMe2)4 with NH3 is ten million times too slow, for no known reason, and Fe(CO)4 with H2, which changes spin, 20,000 times too fast. Its 20 activation energies are off by 7 kJ/mol (42%), which missed. In that order CCSD(T), which lacks that Ti case, is off by 6%, 16%, elevenfold, eightfold and 21%. Four more cases have no calculated rate. Nearly all the rates are of silanes and germanes, and none is of Mo, W, Ru, Rh or Ir, nor of an exchange between centres, a silylation, an addition to an oxo or a transfer of O.", "In 47 random cases with a rate, most of them small, a separate search from other random starts gave one over ten times higher in 1 (2%), by 300,000 times, and over ten times lower in 2.", "DFT refines only the potential's lowest saddle for a stage, unless that fails. "], "molecules": {"Ni(CH2CHCH2)2": {"spin": "singlet", "reacting_bonds": ["Ni–C 1.97 Å, order 0.49; summed over that group's 3 donor atoms, 1.75"], "charges_e": ["Ni +0.10"], "dipole_D": 0.0, "symmetry_number": 2}, "AlCl3": {"spin": "singlet", "reacting_bonds": ["Al–Cl 2.07 Å, order 1.27"], "charges_e": ["Al +0.54"], "dipole_D": 0.0, "symmetry_number": 6}, "Ni(CH2CHCH2)Cl": {"spin": "singlet", "other_spins_over_it_kJ_mol": {"triplet": {"ωB97M-V": 27.1, "PW6B95-D3(BJ)": 28.2, "PBE0-D3(BJ)": 23.6, "r²SCAN-D4": 55.9}}, "reacting_bonds": ["Ni–Cl 2.08 Å, order 0.92"], "charges_e": ["Ni +0.16"], "dipole_D": 5.33, "symmetry_number": 1}, "Al(CH2CHCH2)Cl2": {"spin": "singlet", "reacting_bonds": ["Al–C 1.94 Å, order 1.01; summed over that group's 3 donor atoms, 1.52"], "charges_e": ["Al +0.48"], "dipole_D": 2.8, "symmetry_number": 1}}, "reaction_enthalpy_at_298_K_kJ_mol": {"ωB97M-V": 109.7, "PW6B95-D3(BJ)": 109.3, "PBE0-D3(BJ)": 110.0, "r²SCAN-D4": 123.8, "CCSD(T)": 118.9, "range": "14.5 kJ/mol, 13% of their mean size", "signs": "agree"}, "of_which_zero_point_kJ_mol": -2.2, "reaction_entropy_at_298_K_J_mol_K": 50.2, "ωB97M-V_reaction_free_energy_at_1_bar_kJ_mol": {"100 °C": 91.4, "200 °C": 87.2, "300 °C": 83.1, "400 °C": 79.0}, "paths": [{"whole_spin": "singlet", "tries": 96, "path": "The lowest found. A lower one may exist.", "stages": [{"saddle_between": "the reactants' complex and an intermediate with both the old and the new bonds, by descents in DFT", "imaginary_mode_cm-1": "82i", "enthalpy_over_the_free_reactants_at_298_K_kJ_mol": {"ωB97M-V": -45.7, "PW6B95-D3(BJ)": -46.8, "PBE0-D3(BJ)": -44.6, "r²SCAN-D4": -35.3, "range": "11.5 kJ/mol, 27% of their mean size", "signs": "agree"}, "of_which_zero_point_kJ_mol": 4.0, "entropy_at_298_K_J_mol_K": -169.9, "parting": ["Ni–C 2.09 Å, order 0.42; summed over that group's 3 donor atoms, 0.77", "Al–Cl 2.20 Å, order 0.81"], "forming": ["Ni–Cl 2.32 Å, order 0.46", "Al–C 2.14 Å, order 0.60"], "other_bonds_between_the_two": ["Ni–Al 2.49 Å, order 0.23"], "charge_on_the_first_reactants_atoms_e": 0.23, "structure_Å": "Ni 0.00 0.00 0.00; C -0.56 1.87 -0.38; H -0.03 2.07 -1.31; H -1.63 2.11 -0.37; C 0.16 1.81 0.83; H -0.36 1.93 1.79; C 1.42 1.20 0.78; H 2.06 1.31 -0.10; H 1.94 0.92 1.71; C 0.53 -1.78 0.96; H 0.99 -2.78 0.87; H 1.02 -1.31 1.82; C -0.95 -1.88 1.07; H -1.43 -2.62 0.41; C -1.73 -1.04 1.77; H -2.82 -1.10 1.73; H -1.29 -0.31 2.47; Al 1.23 -1.88 -1.06; Cl 1.07 -3.94 -1.53; Cl -0.40 -0.85 -2.12; Cl 3.16 -1.09 -1.36"}, {"no_barrier": "On the potential the free products can fall together into an intermediate with both the old and the new bonds with no barrier. ωB97X-D3(BJ) single points at 21 places on that approach, from +5 to -249 kJ/mol over those molecules in their lowest spins, show none over 4 kJ/mol, though one between two of them wouldn't show, and that functional and basis tend to bind more than ωB97M-V does."}], "lowest_complexes_found": [{"what": "an intermediate with both the old and the new bonds", "enthalpy_over_the_free_reactants_at_298_K_kJ_mol": {"ωB97M-V": -113.5, "PW6B95-D3(BJ)": -111.3, "PBE0-D3(BJ)": -111.5, "r²SCAN-D4": -103.6, "range": "9.9 kJ/mol, 9% of their mean size", "signs": "agree"}, "entropy_at_298_K_J_mol_K": -163.0, "parting": ["Ni–C 2.11 Å, order 0.52; summed over that group's 3 donor atoms, 0.86", "Al–Cl 2.24 Å, order 0.71"], "forming": ["Ni–Cl 2.26 Å, order 0.53", "Al–C 1.98 Å, order 0.89; summed over that group's 3 donor atoms, 0.94"], "charge_on_the_first_reactants_atoms_e": 0.23}, {"what": "the reactants' complex", "enthalpy_over_the_free_reactants_at_298_K_kJ_mol": {"ωB97M-V": -74.3, "PW6B95-D3(BJ)": -77.5, "PBE0-D3(BJ)": -75.2, "r²SCAN-D4": -72.9, "range": "4.6 kJ/mol, 6% of their mean size", "signs": "agree"}, "entropy_at_298_K_J_mol_K": -166.0, "parting": ["Ni–C 2.04 Å, order 0.47; summed over that group's 3 donor atoms, 1.49", "Al–Cl 2.16 Å, order 0.94"], "forming": ["Ni–Cl 2.62 Å, order 0.24", "Al–C 2.23 Å, order 0.48; summed over that group's 3 donor atoms, 0.51"], "other_bonds_between_the_two": ["Ni–Al 2.56 Å, order 0.24"], "charge_on_the_first_reactants_atoms_e": 0.3}]}], "rates": {"°C": [100, 200, 300, 400], "log10_rate_constant_cm3_per_molecule_and_s": {"ωB97M-V": [-22.4, -19.1, -17.1, -15.6], "PW6B95-D3(BJ)": [-22.3, -19.1, -17.0, -15.5], "PBE0-D3(BJ)": [-22.4, -19.2, -17.1, -15.6], "r²SCAN-D4": [-24.4, -20.7, -18.3, -16.7], "range": [2.1, 1.6, 1.3, 1.2]}, "ωB97M-V_log10_chance_per_collision": [-12.8, -9.6, -7.6, -6.1], "ωB97M-V_limited_at_300_°C_by": "the products' parting, so this is only a ceiling, and the need to line up can make the real rate far lower", "ωB97M-V_tunnelling_factor_at_the_highest_saddle": [1.0, 1.0, 1.0, 1.0]}, "doubts": ["Some of these results are doubtful; see the notes after them."], "notes_on_the_results": {"doubts": ["CCSD(T) is unsure for Ni(CH2CHCH2)2, whose T1 diagnostic is 0.046.", "CCSD(T) is unsure for Ni(CH2CHCH2)Cl, whose T1 diagnostic is 0.064.", "DFT didn't confirm the potential's lowest saddle for a stage of the singlet path, so the one given is from its next, which was up to 39 kJ/mol higher.", "Its highest saddle lies below the free reactants in electronic energy, where transition-state theory overstates the rate. No barrier was sought on the way into the complex before it."]}, "run_times": ["search over shapes, conformers and spins, with the learned potential OrbMol-v2, 4 runs (4 to 17 atoms): 13 to 75 s each on 4 vCPUs (AMD EPYC, Intel Xeon).", "ωB97X-D3(BJ) relaxations and vibrations, and single points in four functionals, in PySCF, 3 runs (10 to 17 atoms): 300 to 922 s each on 8 vCPUs (AMD EPYC, Intel Xeon).", "ωB97X-D3(BJ) relaxations and vibrations, and single points in four functionals, in PySCF (4 atoms): 68 s on 4 vCPUs (AMD EPYC).", "search for a reaction's path, with the learned potential OrbMol-v2 (21 atoms): 547 s on 16 vCPUs (Intel Xeon).", "ωB97X-D3(BJ) saddle search and vibrations, and single points in four functionals, in PySCF (21 atoms): 8,027 s on 16 vCPUs (AMD EPYC).", "ωB97X-D3(BJ) descents from a saddle, in PySCF (21 atoms): 2,207 s on 16 vCPUs (AMD EPYC).", "ωB97X-D3(BJ) single points along a path, in PySCF (21 atoms): 1,595 s on 16 vCPUs (AMD EPYC).", "ωB97X-D3(BJ) relaxation of a complex, its vibrations, and single points in four functionals, in PySCF, 2 runs (21 atoms): 1,928 to 2,621 s each on 16 vCPUs (AMD EPYC, Intel Xeon).", "CCSD(T) in a triple-zeta basis, and MP2 in that and a quadruple-zeta one, in PySCF (17 atoms): 2,393 s on 32 vCPUs (AMD EPYC).", "CCSD(T) in a triple-zeta basis, and MP2 in that and a quadruple-zeta one, in PySCF (4 atoms): 81 s on 4 vCPUs (AMD EPYC).", "CCSD(T) in a triple-zeta basis, and MP2 in that and a quadruple-zeta one, in PySCF (10 atoms): 734 s on 16 vCPUs (Intel Xeon).", "CCSD(T) in a triple-zeta basis, and MP2 in that and a quadruple-zeta one, in PySCF (11 atoms): 410 s on 8 vCPUs (AMD EPYC)."]}